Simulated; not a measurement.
{"material": "Pnma YF₃(101) on P-3m1 ThCu₂P₂(0001)", "family": "junctions of semiconductors and insulators", "design": {"substrate": "ThCu2P2", "film": "YF3", "fit": 1}, "method": "One abrupt interface between two stoichiometric slabs in vacuum, at 0 K, with the film strained to the substrate. Indices are on the axes of each space group's standard setting. Each crystal was relaxed beforehand in r²SCAN+rVV10 in VASP. The learned potential PET-MAD ranked its faces and endings, and with D3 chose the arrangement, and but for magnetic metals and some other magnets set the film's thinning and inner displacements and each slab's far face, which DFT holds as they are. r²SCAN+rVV10 in our DFT code (PAW, 480 eV, dipole correction) relaxed up to 6 Å on each side of the interface, and the same atoms of each slab alone, for up to three pairs of endings. The values are those of the pair with the highest work of separation less the cost of its two cuts, which is the potential's less what the bare slabs gain in DFT. Band edges are those of the unstrained bulk crystals in HSE06, plus any spin–orbit shift from r²SCAN in VASP, lined up by the atoms' potentials in each slab's middle, and followed to the interface along any field there.", "check_against_measurements": {"summary": "The valence offsets were compared with published measurements on 103 pairs, whatever face was measured, and the conduction offsets on 40, many of them derived from measured gaps. They were 0.91 and 0.93 eV off (root mean square). Half of the valence offsets were within 0.38 eV, but 19 missed by over 1 eV, and the worst by 3.9 eV. Sorted afterwards, those with a face that is said to be made neutral by a partly filled plane, or with a warning of a field, did no better than predicting no change, and those with a gap of over 6 eV were about 1.2 eV off. The work and the dipole are unchecked. About a fifth of the library was added after this comparison: most of its magnets, ordered alloys and semimetals, every crystal of over 24 atoms, and those with Pr, Nd or a noble gas.", "properties": {"valence offset": {"bar": "missed, with a mean error in a change of 0.92 eV, against a bar of 0.35 and 1.76 for predicting no change", "least_change_taken_as_resolved": "0.95 eV"}, "conduction offset": {"bar": "missed, with a mean error in a change of 0.70 eV, against a bar of 0.35 and 1.42 for predicting no change", "least_change_taken_as_resolved": "0.95 eV"}}}, "warnings": ["Nothing tests how far the two crystals would react in time, or whether this interface could be grown. Other faces, endings or oxygen contents can give very different values."], "caution": "Some of these results are doubtful; see the notes after them.", "substrate": {"formula": "ThCu2P2", "space_group": "P-3m1", "lattice_lengths_A": [3.998, 3.998, 6.475], "face": "(0001)", "cells_in_the_ending": 1, "outer_planes_before_relaxing": "Cu, P at 0.6 Å, Th at 2.4 Å", "on_the_relaxed_bare_face": "each element's outermost atom lies at a depth of 0.0 Å for Cu, 0.3 Å for P and 2.1 Å for Th", "hse06_gap_eV": 0.35, "r2scan_rvv10_gap_without_spin_orbit_coupling_eV": 0.2, "spin_orbit_coupling_included": true, "bare_ionisation_energy_eV": 4.85, "bare_electron_affinity_eV": 4.51}, "film": {"formula": "YF3", "space_group": "Pnma", "lattice_lengths_A": [6.37, 6.835, 4.34], "face": "(101)", "cells_in_the_ending": 1, "outer_planes_before_relaxing": "F, F at 0.6 Å, F₂ at 1.0 Å, Y at 1.3 Å (the cut goes through a plane of F₂, and leaves it partly filled, with F)", "on_the_relaxed_bare_face": "each element's outermost atom lies at a depth of 0.0 Å for F and 1.2 Å for Y", "note": "The lattice lengths are the unstrained crystal's, and the bare levels the strained film's.", "hse06_gap_eV": 10.31, "r2scan_rvv10_gap_without_spin_orbit_coupling_eV": 8.72, "spin_orbit_coupling_included": true, "bare_ionisation_energy_eV": 10.81, "bare_electron_affinity_eV": 0.49}, "fit": "1 cell of YF₃(101) on 4 of ThCu₂P₂(0001), with [010] along [1-100], in 55.4 Å² and 176 atoms; the film is strained by +3.7% and +1.3% in the plane and −1.7% along its normal", "values": {"valence_offset_eV": -6.24, "conduction_offset_eV": 3.72, "work_of_separation_J_per_m2": 0.56, "shortest_distance_across_A": 2.07, "interface_dipole_eV": -0.29, "alignment": "straddling (type I), with the lower conduction edge in ThCu₂P₂ and the higher valence edge in ThCu₂P₂"}, "standard_errors": {}, "definitions": {"valence_offset_eV": "The film's valence edge less the substrate's.", "conduction_offset_eV": "The film's conduction edge less the substrate's.", "work_of_separation_J_per_m2": "The energy to part the interface into two relaxed slabs, with the film still strained.", "shortest_distance_across_A": "The shortest distance between an atom of the substrate and one of the film.", "interface_dipole_eV": "How far joining raises the film's levels against the substrate's, from where a common vacuum level puts them."}, "search": ["the learned potential PET-MAD, with D3's dispersion, relaxed 32 placings, and has a work of separation of 0.71 J/m² for this one", "ThCu₂P₂ ends, before relaxing and in one cell of its face, in Cu, P at 0.6 Å, Th at 2.4 Å", "YF₃ ends, before relaxing and in one cell of its face, in F, F at 0.6 Å, F₂ at 1.0 Å, Y at 1.3 Å (the cut goes through a plane of F₂, and leaves it partly filled, with F)"], "other_endings": [], "bonding": "shortest distance across 2.07 Å (F–Cu, the film's atom first); contacts within 1.17 times their covalent radii and 0.7 Å of both atoms' shortest: F–Cu 1.8 per nm² at 2.07 Å, Y–P 1.8 per nm² at 3.14 Å", "structure": {"cell_A": [[0.0, 6.924, 0.0], [-7.996, 0.0, 0.0], [0.0, 0.0, 60.48]], "symbols": "Cu P Th P Cu Cu P Th P Cu Cu P Th P Cu Cu P Th P Cu Cu P Th P Cu Cu P Th P Cu Cu P Th P Cu Cu P Th P Cu Cu P Th P Cu Cu P Th P Cu Cu P Th P Cu Cu P Th P Cu Cu P Th P Cu Cu P Th P Cu Cu P Th P Cu Cu P Th P Cu F F F F Y Y F F F F Y Y F F F F F F F F Y Y F F F F Y Y F F F F F F F F Y Y F F F F Y Y F F F F F F F F Y Y F F F F Y Y F F F F F F F F Y Y F F F F Y Y F F F F F F F F Y Y F F F F Y Y F F F F", "substrate_atoms": 80, "positions_from_the_learned_potential_A": [[-2.0, 1.15, 6.94], [-4.0, 2.31, 7.16], [-4.0, 6.92, 8.95], [-2.0, 1.15, 10.67], [-4.0, 2.31, 11.31], [-2.0, 1.15, 13.07], [-4.0, 2.31, 13.69], [-4.0, 0.0, 15.43], [-2.0, 1.15, 17.17], [-4.0, 2.31, 17.79], [-2.0, 1.15, 19.55], [-4.0, 2.31, 20.16], [-4.0, 0.0, 21.91], [-2.0, 1.15, 23.65], [-4.0, 2.31, 24.26], [-1.96, 1.16, 26.06], [-3.96, 2.3, 26.69], [-3.96, 6.89, 28.39], [-1.98, 1.14, 30.01], [-3.94, 2.28, 30.57], [-4.0, 4.61, 6.94], [-6.0, 5.77, 7.16], [-6.0, 3.46, 8.95], [-4.0, 4.62, 10.67], [-6.0, 5.77, 11.31], [-4.0, 4.62, 13.07], [-6.0, 5.77, 13.69], [-6.0, 3.46, 15.43], [-4.0, 4.62, 17.17], [-6.0, 5.77, 17.79], [-4.0, 4.62, 19.55], [-6.0, 5.77, 20.16], [-6.0, 3.46, 21.91], [-4.0, 4.62, 23.65], [-6.0, 5.77, 24.26], [-3.96, 4.6, 26.06], [-5.96, 5.74, 26.67], [-5.96, 3.44, 28.44], [-3.97, 4.61, 30.21], [-5.96, 5.76, 30.44], [-6.0, 1.15, 6.94], [-0.0, 2.31, 7.16], [-0.0, 6.92, 8.95], [-6.0, 1.15, 10.67], [0.0, 2.31, 11.31], [-6.0, 1.15, 13.07], [0.0, 2.31, 13.69], [0.0, 0.0, 15.43], [-6.0, 1.15, 17.17], [0.0, 2.31, 17.79], [-6.0, 1.15, 19.55], [0.0, 2.31, 20.16], [0.0, 0.0, 21.91], [-6.0, 1.15, 23.65], [0.0, 2.31, 24.26], [-5.96, 1.15, 26.07], [-7.96, 2.3, 26.69], [-7.97, 6.9, 28.39], [-5.93, 1.12, 30.16], [-7.97, 2.33, 30.39], [-0.0, 4.61, 6.94], [-2.0, 5.77, 7.16], [-2.0, 3.46, 8.95], [-0.0, 4.62, 10.67], [-2.0, 5.77, 11.31], [0.0, 4.62, 13.07], [-2.0, 5.77, 13.69], [-2.0, 3.46, 15.43], [0.0, 4.62, 17.17], [-2.0, 5.77, 17.79], [0.0, 4.62, 19.55], [-2.0, 5.77, 20.16], [-2.0, 3.46, 21.91], [0.0, 4.62, 23.65], [-2.0, 5.77, 24.26], [-7.95, 4.6, 26.07], [-1.96, 5.76, 26.66], [-1.97, 3.48, 28.43], [-7.96, 4.64, 30.21], [-1.98, 5.79, 30.61], [-0.59, 4.94, 53.54], [-4.46, 4.94, 52.94], [-6.27, 0.09, 52.74], [-6.27, 2.86, 52.74], [-2.39, 4.94, 52.27], [-6.7, 4.94, 52.06], [-3.05, 0.22, 52.03], [-3.05, 2.73, 52.03], [-0.68, 6.36, 51.49], [-0.68, 3.51, 51.49], [-5.13, 1.48, 51.46], [-1.45, 1.47, 50.88], [-5.27, 6.23, 50.62], [-5.27, 3.64, 50.62], [-7.12, 1.47, 50.25], [-2.74, 4.93, 50.11], [-3.5, 1.47, 49.72], [-7.27, 4.94, 49.49], [-1.08, 0.2, 49.06], [-1.08, 2.75, 49.05], [-5.03, 4.93, 48.79], [-1.32, 4.94, 48.32], [-5.62, 0.2, 48.25], [-5.62, 2.75, 48.25], [-3.25, 6.23, 47.94], [-3.25, 3.65, 47.94], [-7.54, 1.47, 47.87], [-3.89, 1.47, 47.42], [-7.82, 6.23, 47.11], [-7.82, 3.65, 47.11], [-1.62, 1.48, 46.69], [-5.36, 4.93, 46.57], [-6.05, 1.48, 46.1], [-1.79, 4.93, 45.98], [-3.59, 0.18, 45.56], [-3.59, 2.76, 45.56], [-7.52, 4.94, 45.25], [-3.87, 4.93, 44.8], [-0.16, 0.18, 44.73], [-0.16, 2.75, 44.73], [-5.78, 6.23, 44.42], [-5.79, 3.65, 44.41], [-2.08, 1.47, 44.34], [-6.42, 1.47, 43.89], [-2.36, 6.23, 43.59], [-2.36, 3.65, 43.59], [-4.16, 1.48, 43.17], [-7.89, 4.93, 43.04], [-0.58, 1.48, 42.58], [-4.32, 4.93, 42.46], [-6.12, 0.18, 42.03], [-6.12, 2.76, 42.03], [-2.06, 4.94, 41.73], [-6.4, 4.93, 41.28], [-2.7, 0.18, 41.2], [-2.69, 2.75, 41.21], [-0.32, 6.23, 40.89], [-0.32, 3.65, 40.89], [-4.61, 1.47, 40.82], [-0.96, 1.47, 40.37], [-4.89, 6.23, 40.06], [-4.89, 3.65, 40.07], [-6.69, 1.48, 39.64], [-2.43, 4.93, 39.52], [-3.12, 1.48, 39.05], [-6.85, 4.93, 38.93], [-0.66, 0.18, 38.51], [-0.66, 2.76, 38.51], [-4.59, 4.94, 38.2], [-0.94, 4.94, 37.8], [-5.2, 0.18, 37.65], [-5.2, 2.76, 37.63], [-2.84, 6.21, 37.35], [-2.84, 3.66, 37.36], [-7.13, 1.48, 37.32], [-3.44, 1.47, 36.86], [-7.39, 6.23, 36.56], [-7.38, 3.67, 36.59], [-1.2, 1.48, 36.06], [-4.96, 4.95, 35.88], [-5.71, 1.44, 35.49], [-1.34, 4.94, 35.35], [-3.2, 0.16, 34.96], [-3.24, 2.77, 35.02], [-7.0, 4.93, 34.76], [-3.34, 4.92, 34.16], [-7.75, 0.02, 34.09], [-7.71, 2.89, 34.21], [-5.36, 6.2, 33.55], [-5.39, 3.68, 33.58], [-1.76, 1.5, 33.71], [-6.04, 1.47, 33.33], [-2.18, 6.3, 32.79], [-2.08, 3.57, 32.97], [-3.89, 1.6, 32.69], [-0.05, 1.56, 32.27]], "relaxed_positions_A": [[-2.0, 1.15, 6.94], [-4.0, 2.31, 7.16], [-4.0, 6.92, 8.95], [-2.0, 1.15, 10.67], [-4.0, 2.31, 11.31], [-2.0, 1.15, 13.07], [-4.0, 2.31, 13.69], [-4.0, 0.0, 15.43], [-2.0, 1.15, 17.17], [-4.0, 2.31, 17.79], [-2.0, 1.15, 19.55], [-4.0, 2.31, 20.16], [-4.0, 0.0, 21.91], [-2.0, 1.15, 23.65], [-4.0, 2.31, 24.26], [-1.96, 1.16, 26.02], [-3.96, 2.31, 26.64], [-3.95, 6.91, 28.36], [-1.98, 1.16, 30.04], [-3.93, 2.31, 30.54], [-4.0, 4.61, 6.94], [-6.0, 5.77, 7.16], [-6.0, 3.46, 8.95], [-4.0, 4.62, 10.67], [-6.0, 5.77, 11.31], [-4.0, 4.62, 13.07], [-6.0, 5.77, 13.69], [-6.0, 3.46, 15.43], [-4.0, 4.62, 17.17], [-6.0, 5.77, 17.79], [-4.0, 4.62, 19.55], [-6.0, 5.77, 20.16], [-6.0, 3.46, 21.91], [-4.0, 4.62, 23.65], [-6.0, 5.77, 24.26], [-3.96, 4.61, 26.03], [-5.96, 5.76, 26.63], [-5.96, 3.46, 28.4], [-3.96, 4.63, 30.21], [-5.95, 5.77, 30.47], [-6.0, 1.15, 6.94], [-0.0, 2.31, 7.16], [-0.0, 6.92, 8.95], [-6.0, 1.15, 10.67], [0.0, 2.31, 11.31], [-6.0, 1.15, 13.07], [0.0, 2.31, 13.69], [0.0, 0.0, 15.43], [-6.0, 1.15, 17.17], [0.0, 2.31, 17.79], [-6.0, 1.15, 19.55], [0.0, 2.31, 20.16], [0.0, 0.0, 21.91], [-6.0, 1.15, 23.65], [0.0, 2.31, 24.26], [-5.95, 1.15, 26.04], [-7.95, 2.31, 26.64], [-7.97, 6.92, 28.37], [-5.93, 1.15, 30.18], [-7.97, 2.34, 30.4], [-0.0, 4.61, 6.94], [-2.0, 5.77, 7.16], [-2.0, 3.46, 8.95], [-0.0, 4.62, 10.67], [-2.0, 5.77, 11.31], [0.0, 4.62, 13.07], [-2.0, 5.77, 13.69], [-2.0, 3.46, 15.43], [0.0, 4.62, 17.17], [-2.0, 5.77, 17.79], [0.0, 4.62, 19.55], [-2.0, 5.77, 20.16], [-2.0, 3.46, 21.91], [0.0, 4.62, 23.65], [-2.0, 5.77, 24.26], [-7.95, 4.61, 26.03], [-1.95, 5.77, 26.62], [-1.96, 3.49, 28.39], [-7.95, 4.65, 30.21], [-1.96, 5.8, 30.57], [-0.59, 4.92, 53.53], [-4.47, 4.93, 52.93], [-6.27, 0.08, 52.73], [-6.27, 2.85, 52.73], [-2.4, 4.93, 52.26], [-6.7, 4.93, 52.05], [-3.05, 0.21, 52.02], [-3.05, 2.72, 52.02], [-0.68, 6.35, 51.48], [-0.68, 3.5, 51.48], [-5.14, 1.46, 51.45], [-1.45, 1.46, 50.87], [-5.27, 6.22, 50.61], [-5.27, 3.63, 50.61], [-7.12, 1.46, 50.24], [-2.74, 4.92, 50.1], [-3.5, 1.46, 49.71], [-7.27, 4.93, 49.48], [-1.08, 0.19, 49.05], [-1.08, 2.74, 49.05], [-5.04, 4.92, 48.78], [-1.33, 4.93, 48.31], [-5.62, 0.19, 48.24], [-5.63, 2.74, 48.24], [-3.25, 6.22, 47.93], [-3.25, 3.64, 47.93], [-7.54, 1.46, 47.86], [-3.89, 1.46, 47.41], [-7.82, 6.22, 47.1], [-7.82, 3.64, 47.1], [-1.63, 1.47, 46.68], [-5.36, 4.92, 46.56], [-6.05, 1.46, 46.09], [-1.79, 4.92, 45.97], [-3.59, 0.17, 45.55], [-3.59, 2.75, 45.55], [-7.52, 4.93, 45.24], [-3.87, 4.92, 44.79], [-0.17, 0.17, 44.72], [-0.16, 2.74, 44.72], [-5.78, 6.22, 44.41], [-5.79, 3.64, 44.4], [-2.08, 1.46, 44.33], [-6.43, 1.46, 43.88], [-2.36, 6.22, 43.58], [-2.36, 3.64, 43.58], [-4.16, 1.47, 43.16], [-7.89, 4.92, 43.03], [-0.59, 1.46, 42.57], [-4.32, 4.92, 42.45], [-6.13, 0.17, 42.02], [-6.13, 2.75, 42.02], [-2.06, 4.93, 41.72], [-6.41, 4.92, 41.27], [-2.7, 0.17, 41.19], [-2.7, 2.74, 41.2], [-0.32, 6.22, 40.88], [-0.33, 3.64, 40.88], [-4.61, 1.46, 40.81], [-0.97, 1.46, 40.36], [-4.89, 6.22, 40.06], [-4.89, 3.64, 40.06], [-6.7, 1.47, 39.63], [-2.43, 4.92, 39.51], [-3.12, 1.46, 39.04], [-6.86, 4.92, 38.92], [-0.66, 0.17, 38.5], [-0.67, 2.75, 38.5], [-4.59, 4.93, 38.19], [-0.95, 4.93, 37.75], [-5.22, 0.17, 37.67], [-5.22, 2.75, 37.65], [-2.86, 6.2, 37.38], [-2.86, 3.65, 37.38], [-7.15, 1.47, 37.29], [-3.48, 1.46, 36.84], [-7.4, 6.21, 36.56], [-7.39, 3.66, 36.59], [-1.22, 1.46, 36.1], [-4.98, 4.93, 35.9], [-5.71, 1.44, 35.5], [-1.36, 4.92, 35.39], [-3.21, 0.14, 35.01], [-3.24, 2.78, 35.05], [-7.02, 4.92, 34.74], [-3.37, 4.91, 34.14], [-7.75, 0.02, 34.14], [-7.72, 2.87, 34.23], [-5.38, 6.19, 33.58], [-5.39, 3.67, 33.61], [-1.78, 1.47, 33.71], [-6.05, 1.46, 33.31], [-2.17, 6.29, 32.87], [-2.1, 3.55, 32.99], [-3.9, 1.54, 32.78], [-0.07, 1.53, 32.3]], "largest_force_eV_per_A": 0.058}, "notes_on_the_results": {"warnings": ["In the slab of YF₃, the elements' potentials have shifted from the bulk's by amounts that differ by 0.26 eV, and their mean places its edges.", "YF₃'s bare levels, and so the dipole, are those of its partly filled plane, and may be far from a real surface's. So may the line-up, where the crystals hardly bond."]}, "run_times": ["structure search with the learned potential PET-MAD and D3 (176 atoms): 614 s on 16 vCPUs (AMD EPYC).", "r²SCAN+rVV10 potentials and edges of a bulk crystal in our DFT code, 2 runs (5 to 16 atoms): 5 to 8 s each on 16 vCPUs (AMD EPYC).", "HSE06 band edges of a bulk crystal in our DFT code, 2 runs (5 to 16 atoms): 9 to 13 s each on 16 vCPUs (Intel Xeon).", "r²SCAN+rVV10 relaxation of a slab in our DFT code, 3 runs (80 to 176 atoms): 66 to 621 s each on 16 vCPUs (Intel Xeon).", "r²SCAN+rVV10 single point of a slab in our DFT code, 3 runs (80 to 176 atoms): 77 to 420 s each on 16 vCPUs (AMD EPYC, Intel Xeon)."]}